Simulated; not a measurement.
{"formula": "Sr3CaBi2O9", "space_group": "P-1", "property": "band gap", "method": {"name": "HSE06, without phonons or spin–orbit coupling, but for the values that name the coupling", "program": "dft", "known_error": "In our tests on 150 semiconductors to which it gave 1 to 4 eV, HSE06 missed the measured gap by 0.3 eV on average, and was up to about 1 eV too narrow in ionic ones."}, "notes": ["The change that spin–orbit coupling makes to the gap is from HSE06 made self-consistent with it.", "Coordinates of k are in the reciprocal axes of the conventional cell."], "values": {"band_gap_eV": 2.26, "gap_type": "indirect", "valence_top_at": "zone-boundary point k = (0, 0, 0.5)", "conduction_bottom_at": "Γ", "least_direct_gap_eV": 2.34, "least_direct_gap_at": "Γ", "band_gap_with_spin_orbit_eV": 2.3, "least_direct_gap_with_spin_orbit_eV": 2.38}, "structure": {"cell": {"a": 5.972, "b": 8.351, "c": 10.296, "alpha": 113.63, "beta": 106.68, "gamma": 90.54}, "sites": [["Sr", "2i", 0.1364, 0.4184, 0.3339], ["Sr", "2i", 0.1888, 0.9183, 0.3492], ["Sr", "2i", 0.4712, 0.2716, 0.0147], ["Ca", "2i", 0.3392, 0.3289, 0.6668], ["Bi", "1a", 0, 0, 0], ["Bi", "1c", 0, 0.5, 0], ["Bi", "2i", 0.3388, 0.8408, 0.6713], ["O", "2i", 0.0092, 0.815, 0.5199], ["O", "2i", 0.0084, 0.7924, 0.0692], ["O", "2i", 0.2078, 0.4716, 0.8659], ["O", "2i", 0.1984, 0.8675, 0.8569], ["O", "2i", 0.2847, 0.5755, 0.6197], ["O", "2i", 0.2879, 0.5397, 0.1805], ["O", "2i", 0.308, 0.1535, 0.1761], ["O", "2i", 0.4022, 0.1072, 0.7453], ["O", "2i", 0.498, 0.8077, 0.512]], "relaxed_in": "r²SCAN", "starting_structure": "a guess, made by putting other elements into another crystal's structure, and relaxing or resizing it with learned potentials"}, "ground_state": {"method": "r²SCAN", "program": "dft", "energy_above_hull_meV_per_atom": 0, "band_gap_eV": 1.43, "band_gap_with_spin_orbit_eV": 1.46, "magnetic_order": "none"}, "run_times": {"this_property": ["HSE06 single point with band energies (30 atoms, 45 k-points, bands at 8 k-points): 51 s on 32 vCPUs (AMD EPYC).", "HSE06 single point with band energies (30 atoms, 12 k-points, bands at 1 k-point): 34 s on 16 vCPUs (AMD EPYC).", "HSE06+SOC single point with band energies (30 atoms, 12 k-points, bands at 1 k-point): 2.8 min on 32 vCPUs (AMD EPYC).", "Together these used 2.1 vCPU-hours."]}}